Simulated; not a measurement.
{"formula": "Ba3As4O", "space_group": "P2_1/c", "property": "band gap", "method": {"name": "HSE06, without phonons or spin–orbit coupling, but for the values that name the coupling", "program": "dft", "known_error": "In our tests on 27 semiconductors to which it gave under 1 eV, HSE06 missed the measured gap by 0.2 eV on average."}, "notes": ["HSE06's band edges were sought on its k-mesh, at points where the ground state's bands lie at or near their edges, and where its own levels pointed to a narrower gap. So a place that symmetry doesn't fix is usually taken from those bands, and is only rough.", "Coordinates of k are in the reciprocal axes of the conventional cell."], "values": {"band_gap_eV": 0.97, "gap_type": "indirect", "valence_top_at": "near k = (0.11, 0, 0.37)", "conduction_bottom_at": "Γ", "least_direct_gap_eV": 1.03, "least_direct_gap_at": "Γ", "band_gap_with_spin_orbit_eV": 0.96}, "structure": {"cell": {"a": 6.5, "b": 12.283, "c": 12.264, "beta": 112.46}, "sites": [["Ba", "4e", 0.0861, 0.061, 0.216], ["Ba", "4e", 0.283, 0.5667, 0.0495], ["Ba", "4e", 0.3273, 0.2214, 0.9972], ["As", "4e", 0.1556, 0.1485, 0.6969], ["As", "4e", 0.1757, 0.7165, 0.7533], ["As", "4e", 0.2287, 0.6482, 0.5797], ["As", "4e", 0.4411, 0.0306, 0.8344], ["O", "4e", 0.3226, 0.0923, 0.4266]], "relaxed_in": "r²SCAN+rVV10", "starting_structure": "a guess, made by putting other elements into another crystal's structure, and relaxing or resizing it with learned potentials"}, "ground_state": {"method": "r²SCAN+rVV10", "program": "dft", "energy_above_hull_meV_per_atom": 4, "band_gap_eV": 0.6, "magnetic_order": "none"}, "notes_on_the_results": {"notes": ["At their nearest, the two edges' k-points lie 0.27 Å⁻¹ apart.", "The gap with spin–orbit coupling is HSE06's, less the 0.01 eV that the coupling takes from the gap in r²SCAN on this structure."]}, "run_times": {"this_property": ["HSE06 single point with band energies (32 atoms, 8 k-points, bands at 5 k-points): 52 s on 32 vCPUs (AMD EPYC).", "r²SCAN single point (32 atoms, 12 k-points): 26 s on 4 vCPUs (AMD EPYC).", "r²SCAN single point (32 atoms, 54 k-points): 22 s on 16 vCPUs (AMD EPYC).", "r²SCAN single point with band energies, 2 runs (32 atoms, 36 k-points): 21 s (bands at 15 k-points) and 68 s (bands at 75 k-points) on 16 vCPUs (AMD EPYC).", "r²SCAN+SOC single point with band energies (32 atoms, 20 k-points, with a search for the band edges over many further k-points): 1.7 min on 16 vCPUs (AMD EPYC).", "Together these used 86 vCPU-minutes.", "Of these, the runs added for a study of the band edges with spin–orbit coupling (methods run: r²SCAN, r²SCAN+SOC) used 58 vCPU-minutes.", "A calculation may also rest on runs that weren't added for it."]}}